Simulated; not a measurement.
{"material": "P6₃/mmc NbSe₂(0001) on Pnma CuSbS₂(001)", "family": "metals on semiconductors and insulators", "design": {"substrate": "CuSbS2", "film": "NbSe2", "fit": 1}, "method": "One abrupt interface between two stoichiometric slabs in vacuum, at 0 K, with the film strained to the substrate. Indices are on the axes of each space group's standard setting. Each crystal was relaxed beforehand in r²SCAN+rVV10 in VASP. The learned potential PET-MAD ranked its faces and endings, and with D3 chose the arrangement, and but for magnetic metals and some other magnets set the film's thinning and inner displacements and each slab's far face, which DFT holds as they are. r²SCAN+rVV10 in our DFT code (PAW, 480 eV, dipole correction) relaxed up to 6 Å on each side of the interface, and the same atoms of each slab alone, for up to three pairs of endings. The values are those of the pair with the highest work of separation less the cost of its two cuts, which is the potential's less what the bare slabs gain in DFT. Band edges are those of the unstrained bulk crystals in HSE06, plus any spin–orbit shift from r²SCAN in VASP, lined up by the atoms' potentials in each slab's middle, and followed to the interface along any field there.", "check_against_measurements": {"summary": "The barriers were compared with published measurements on 249 pairs, whatever face was measured and with a pair's two barriers related by its measured gap, and were 0.45 eV off for electrons and 0.53 for holes (root mean square), with the largest misses on wide gaps. Their differences between two substrates under one metal beat predicting none, though for electrons only narrowly without the gaps of over 5 eV, but those between two metals on one substrate didn't: they were 0.44 eV off against 0.38, though 70% of those measured at 0.2 eV or more had the right sign. The works were compared with those of 62 pairs, mostly from liquid drops on ceramics or glass and then raised by 28% (the median by which the solid metals' calculated surface energies exceed their liquids' measured surface tensions), and were 0.76 J/m² too high on average, most of all on nitrides, SiC and diamond, and their differences were worse than predicting none (1.04 against 0.54 J/m²). The dipole is unchecked. Where two metals' barriers were calculated to differ by 0.65 eV or more, the measured difference was typically a third of that, so a ranking of metals is the calculation's, and may not hold in real contacts. The 25 electron barriers that were calculated at 0.6 eV or less, with 1.5 eV or more for holes, were 0.5 eV too low on average. About a fifth of the library was added after this comparison: most of its magnets, ordered alloys and semimetals, every crystal of over 24 atoms, and those with Pr, Nd or a noble gas. Eleven electron barriers with those metals, seven of them Cr's, were then 0.77 eV off, or 0.43 without Cr on BN, which was 2.2 eV too low. Three more were stopped unfinished.", "properties": {"electron barrier": {"bar": "missed, with an error in a change of substrate of 0.63 eV, against a bar of 0.40 and 1.31 for predicting no change", "least_change_taken_as_resolved": "0.65 eV"}, "hole barrier": {"bar": "missed, with an error in a change of substrate of 0.80 eV, against a bar of 0.40 and 1.71 for predicting no change", "least_change_taken_as_resolved": "0.8 eV"}}, "failed": {"a barrier's change between two metals on one substrate": "an error of 0.44 eV, against a bar of 0.40 and 0.38 for predicting no change", "work of separation": "an error in a change of 1.04 J/m², against a bar of 0.45 and 0.54 for predicting no change"}}, "known_limit": "Against measurements of liquid metals on crystals with a gap, this method's works of separation did worse than predicting no change. They are those of ideal, clean faces, and can be many times the measured ones, above all on diamond, SiC and nitrides.", "warnings": ["Nothing tests how far the two crystals would react in time, or whether this interface could be grown. Other faces, endings or oxygen contents can give very different values."], "substrate": {"formula": "CuSbS2", "space_group": "Pnma", "lattice_lengths_A": [6.042, 3.769, 14.415], "face": "(001)", "cells_in_the_ending": 1, "outer_planes_before_relaxing": "Sb, S at 0.5 Å, CuS at 1.6 Å", "on_the_relaxed_bare_face": "each element's outermost atom lies at a depth of 0.0 Å for Sb, 0.4 Å for S and 1.5 Å for Cu", "hse06_gap_eV": 1.64, "r2scan_rvv10_gap_without_spin_orbit_coupling_eV": 1.0, "spin_orbit_coupling_included": true, "bare_ionisation_energy_eV": 5.1, "bare_electron_affinity_eV": 3.47}, "film": {"formula": "NbSe2", "space_group": "P6_3/mmc", "lattice_lengths_A": [3.467, 3.467, 12.687], "face": "(0001)", "cells_in_the_ending": 1, "outer_planes_before_relaxing": "Se, Nb at 1.7 Å", "on_the_relaxed_bare_face": "each element's outermost atom lies at a depth of 0.0 Å for Se and 1.7 Å for Nb", "note": "The lattice lengths are the unstrained crystal's, and the bare levels the strained film's.", "bare_work_function_eV": 5.76}, "fit": "13 cells of NbSe₂(0001) on 6 of CuSbS₂(001), with [2-750] along [100], in 136.6 Å² and 270 atoms; the film is strained by +4.5% and −3.3% in the plane and −0.2% along its normal", "values": {"electron_barrier_eV": 0.95, "hole_barrier_eV": 0.69, "work_of_separation_J_per_m2": 0.39, "shortest_distance_across_A": 3.21, "interface_dipole_eV": 1.34}, "standard_errors": {}, "definitions": {"electron_barrier_eV": "The substrate's conduction edge less the Fermi level.", "hole_barrier_eV": "The Fermi level less the substrate's valence edge.", "work_of_separation_J_per_m2": "The energy to part the interface into two relaxed slabs, with the film still strained.", "shortest_distance_across_A": "The shortest distance between an atom of the substrate and one of the film.", "interface_dipole_eV": "How far joining raises the film's levels against the substrate's, from where a common vacuum level puts them."}, "search": ["the learned potential PET-MAD, with D3's dispersion, relaxed 32 placings of 2 pairs of endings, and has a work of separation of 0.46 J/m² for this one", "CuSbS₂ ends, before relaxing and in one cell of its face, in Sb, S at 0.5 Å, CuS at 1.6 Å", "NbSe₂ ends, before relaxing and in one cell of its face, in Se, Nb at 1.7 Å"], "other_endings": ["in the same DFT with CuSbS₂ ending in CuS, S at 1.2 Å, Sb at 1.7 Å, which ranks 0.07 J/m² behind: electron barrier 1.01 eV, hole barrier 0.63 eV, dipole +0.53 eV and work of separation 0.33 J/m², with a bare ionisation energy of 5.86 eV for CuSbS₂ and Se–Cu nearest across (its joined cell's furthest atom, of Cu, moved 0.46 Å)"], "bonding": "shortest distance across 3.21 Å (Se–Sb, the film's atom first); contacts within 1.17 times their covalent radii and 0.7 Å of both atoms' shortest: none", "structure": {"cell_A": [[0.0, 12.085, 0.0], [-11.306, -6.042, 0.0], [0.0, 0.0, 53.76]], "symbols": "Sb S Cu S S Cu S Sb Sb S Cu S S Cu S Sb Sb S Cu S S Cu S Sb Sb S Cu S S Cu S Sb Sb S Cu S S Cu S Sb Sb S Cu S S Cu S Sb Sb S Cu S S Cu S Sb Sb S Cu S S Cu S Sb Sb S Cu S S Cu S Sb Sb S Cu S S Cu S Sb Sb S Cu S S Cu S Sb Sb S Cu S S Cu S Sb Sb S Cu S S Cu S Sb Sb S Cu S S Cu S Sb Sb S Cu S S Cu S Sb Sb S Cu S S Cu S Sb Sb S Cu S S Cu S Sb Sb S Cu S S Cu S Sb Sb S Cu S S Cu S Sb Sb S Cu S S Cu S Sb Sb S Cu S S Cu S Sb Sb S Cu S S Cu S Sb Sb S Cu S S Cu S Sb Sb S Cu S S Cu S Sb Se Nb Se Se Nb Se Se Nb Se Se Nb Se Se Nb Se Se Nb Se Se Nb Se Se Nb Se Se Nb Se Se Nb Se Se Nb Se Se Nb Se Se Nb Se Se Nb Se Se Nb Se Se Nb Se Se Nb Se Se Nb Se Se Nb Se Se Nb Se Se Nb Se Se Nb Se Se Nb Se Se Nb Se Se Nb Se Se Nb Se", "substrate_atoms": 192, "positions_from_the_learned_potential_A": [[-6.59, 4.49, 7.24], [-6.59, 0.78, 7.61], [-4.7, 1.5, 8.68], [-4.71, 3.76, 8.81], [-4.72, 0.77, 10.85], [-4.71, 4.53, 10.95], [-6.6, 3.77, 12.01], [-6.6, 1.37, 12.49], [-4.71, 4.67, 14.32], [-4.71, 2.27, 14.81], [-6.6, 1.52, 15.89], [-6.6, 5.28, 15.98], [-6.6, 2.26, 18.04], [-6.6, 4.54, 18.13], [-4.71, 5.29, 19.21], [-4.71, 1.65, 19.7], [-6.6, 4.39, 21.53], [-6.6, 0.75, 22.01], [-4.71, 1.51, 23.1], [-4.71, 3.78, 23.18], [-4.71, 0.76, 25.25], [-4.71, 4.53, 25.34], [-6.6, 3.77, 26.42], [-6.6, 1.37, 26.9], [-4.71, 4.67, 28.74], [-4.71, 2.27, 29.22], [-6.59, 1.53, 30.32], [-6.6, 5.27, 30.38], [-6.55, 2.3, 32.45], [-6.63, 4.56, 32.57], [-4.69, 5.25, 33.49], [-4.67, 1.55, 34.03], [-6.59, -1.55, 7.24], [-6.59, 6.82, 7.61], [-4.7, 7.54, 8.68], [-4.71, -2.29, 8.81], [-4.72, 6.81, 10.85], [-4.71, -1.51, 10.95], [-6.6, -2.27, 12.01], [-6.6, 7.41, 12.49], [-4.71, -1.37, 14.32], [-4.71, 8.31, 14.81], [-6.6, 7.56, 15.89], [-6.6, -0.76, 15.98], [-6.6, 8.31, 18.04], [-6.6, -1.51, 18.13], [-4.71, -0.75, 19.21], [-4.71, 7.69, 19.7], [-6.6, -1.65, 21.53], [-6.6, 6.79, 22.01], [-4.71, 7.55, 23.1], [-4.71, -2.26, 23.18], [-4.71, 6.8, 25.25], [-4.71, -1.52, 25.34], [-6.6, -2.27, 26.42], [-6.6, 7.41, 26.9], [-4.71, -1.37, 28.74], [-4.71, 8.31, 29.22], [-6.6, 7.55, 30.29], [-6.6, -0.76, 30.37], [-6.65, 8.36, 32.39], [-6.63, -1.46, 32.56], [-4.74, -0.8, 33.59], [-4.77, 7.57, 33.97], [-2.82, 4.49, 7.24], [-2.82, 0.78, 7.61], [-0.93, 1.5, 8.68], [-0.94, 3.76, 8.81], [-0.95, 0.77, 10.85], [-0.94, 4.53, 10.95], [-2.83, 3.77, 12.01], [-2.83, 1.37, 12.49], [-0.94, 4.67, 14.32], [-0.94, 2.27, 14.81], [-2.83, 1.52, 15.89], [-2.83, 5.28, 15.98], [-2.83, 2.26, 18.04], [-2.83, 4.54, 18.13], [-0.94, 5.29, 19.21], [-0.94, 1.65, 19.7], [-2.83, 4.39, 21.53], [-2.83, 0.75, 22.01], [-0.94, 1.51, 23.1], [-0.94, 3.78, 23.18], [-0.94, 0.76, 25.25], [-0.94, 4.53, 25.34], [-2.83, 3.77, 26.42], [-2.83, 1.37, 26.9], [-0.94, 4.67, 28.74], [-0.94, 2.27, 29.22], [-2.82, 1.5, 30.29], [-2.82, 5.28, 30.37], [-2.8, 2.27, 32.41], [-2.8, 4.53, 32.53], [-0.92, 5.23, 33.55], [-0.93, 1.58, 34.04], [-2.82, 10.54, 7.24], [-2.82, 6.82, 7.61], [-0.93, 7.54, 8.68], [-0.94, 9.8, 8.81], [-0.95, 6.81, 10.85], [-0.94, 10.57, 10.95], [-2.83, 9.82, 12.01], [-2.83, 7.41, 12.49], [-0.94, 10.71, 14.32], [-0.94, 8.31, 14.81], [-2.83, 7.56, 15.89], [-2.83, -0.76, 15.98], [-2.83, 8.31, 18.04], [-2.83, -1.51, 18.13], [-0.94, 11.33, 19.21], [-0.94, 7.69, 19.7], [-2.83, 10.43, 21.53], [-2.83, 6.79, 22.01], [-0.94, 7.55, 23.1], [-0.94, 9.82, 23.18], [-0.94, 6.8, 25.25], [-0.94, 10.57, 25.34], [-2.83, 9.82, 26.42], [-2.83, 7.41, 26.9], [-0.94, 10.71, 28.74], [-0.94, 8.31, 29.22], [-2.82, 7.57, 30.32], [-2.83, -0.78, 30.38], [-2.84, 8.34, 32.45], [-2.84, -1.48, 32.59], [-0.96, 11.32, 33.61], [-0.96, 7.56, 34.05], [-10.36, -1.55, 7.24], [-10.36, -5.26, 7.61], [-8.47, 7.54, 8.68], [-8.48, -2.29, 8.81], [-8.48, 6.81, 10.85], [-8.48, -1.51, 10.95], [-10.36, -2.27, 12.01], [-10.36, -4.67, 12.49], [-8.48, -1.37, 14.32], [-8.48, -3.77, 14.81], [-10.36, -4.53, 15.89], [-10.36, -0.76, 15.98], [-10.36, -3.78, 18.04], [-10.36, -1.51, 18.13], [-8.48, -0.75, 19.21], [-8.48, -4.39, 19.7], [-10.36, -1.65, 21.53], [-10.36, -5.29, 22.01], [-8.48, 7.55, 23.1], [-8.48, -2.26, 23.18], [-8.48, 6.8, 25.25], [-8.48, -1.52, 25.34], [-10.36, -2.27, 26.42], [-10.36, -4.67, 26.9], [-8.48, -1.37, 28.74], [-8.48, -3.77, 29.22], [-10.36, -4.54, 30.29], [-10.36, -0.75, 30.37], [-10.42, -3.73, 32.38], [-10.33, -1.47, 32.54], [-8.49, -0.75, 33.62], [-8.53, -4.41, 33.99], [-10.36, 4.49, 7.24], [-10.36, 0.78, 7.61], [-8.47, 1.5, 8.68], [-8.48, 3.76, 8.81], [-8.48, 0.77, 10.85], [-8.48, 4.53, 10.95], [-10.36, 3.77, 12.01], [-10.36, 1.37, 12.49], [-8.48, 4.67, 14.32], [-8.48, 2.27, 14.81], [-10.36, 1.52, 15.89], [-10.36, 5.28, 15.98], [-10.36, 2.26, 18.04], [-10.36, 4.54, 18.13], [-8.48, 5.29, 19.21], [-8.48, 1.65, 19.7], [-10.36, 4.39, 21.53], [-10.36, 0.75, 22.01], [-8.48, 1.51, 23.1], [-8.48, 3.78, 23.18], [-8.48, 0.76, 25.25], [-8.48, 4.53, 25.34], [-10.36, 3.77, 26.42], [-10.36, 1.37, 26.9], [-8.48, 4.67, 28.74], [-8.48, 2.27, 29.22], [-10.36, 1.54, 30.34], [-10.37, 5.26, 30.39], [-10.37, 2.31, 32.47], [-10.38, 4.58, 32.6], [-8.49, 5.32, 33.59], [-8.46, 1.6, 34.06], [-10.06, 2.96, 46.52], [-0.22, 7.63, 44.87], [-10.05, 2.95, 43.23], [-0.72, 9.41, 40.33], [-0.14, 7.53, 38.69], [-0.72, 9.4, 37.01], [-1.36, 11.32, 46.52], [-2.83, 9.95, 44.87], [-1.36, 11.32, 43.23], [-3.32, -0.33, 40.3], [-2.7, 9.87, 38.68], [-3.3, -0.36, 36.98], [-9.19, 6.21, 46.52], [-10.66, 4.84, 44.87], [-9.18, 6.21, 43.23], [-11.15, -5.47, 40.28], [-10.54, 4.71, 38.67], [-11.11, -5.49, 36.99], [-3.97, 1.56, 46.52], [-5.44, 0.19, 44.87], [-3.97, 1.56, 43.23], [-5.94, 1.94, 40.28], [-5.32, 0.05, 38.64], [-5.99, 1.94, 37.01], [-0.49, 2.49, 46.52], [-1.96, 1.12, 44.87], [-0.49, 2.49, 43.23], [-2.46, 2.89, 40.27], [-1.84, 1.02, 38.63], [-2.48, 2.89, 36.96], [-8.32, -2.62, 46.52], [-9.79, -3.99, 44.87], [-8.31, -2.62, 43.23], [-10.29, -2.23, 40.29], [-9.68, -4.08, 38.65], [-10.28, -2.25, 36.94], [-6.58, 3.89, 46.52], [-8.05, 2.51, 44.87], [-6.57, 3.88, 43.23], [-8.56, 4.26, 40.34], [-7.98, 2.4, 38.68], [-8.54, 4.26, 37.02], [-3.1, 4.82, 46.52], [-4.57, 3.44, 44.87], [-3.1, 4.81, 43.23], [-5.06, 5.18, 40.33], [-4.47, 3.32, 38.64], [-5.07, 5.22, 37.03], [-10.93, -0.3, 46.52], [-1.09, 4.37, 44.87], [-10.92, -0.3, 43.23], [-1.58, 6.11, 40.3], [-0.98, 4.23, 38.62], [-1.61, 6.16, 37.03], [-7.45, 0.63, 46.52], [-8.92, -0.74, 44.87], [-7.44, 0.63, 43.23], [-9.43, 0.99, 40.29], [-8.8, -0.91, 38.63], [-9.46, 1.0, 37.03], [-5.71, 7.14, 46.52], [-7.18, 5.77, 44.87], [-5.7, 7.14, 43.23], [-7.68, 7.53, 40.29], [-7.06, 5.6, 38.7], [-7.63, 7.5, 37.05], [-2.23, 8.07, 46.52], [-3.7, 6.7, 44.87], [-2.23, 8.07, 43.23], [-4.19, 8.48, 40.31], [-3.59, 6.57, 38.7], [-4.17, 8.48, 37.06], [-4.84, -1.69, 46.52], [-6.31, -3.06, 44.87], [-4.84, -1.69, 43.23], [-6.81, -1.28, 40.31], [-6.2, -3.15, 38.68], [-6.79, -1.32, 36.98]], "relaxed_positions_A": [[-6.59, 4.49, 7.24], [-6.59, 0.78, 7.61], [-4.7, 1.5, 8.68], [-4.71, 3.76, 8.81], [-4.72, 0.77, 10.85], [-4.71, 4.53, 10.95], [-6.6, 3.77, 12.01], [-6.6, 1.37, 12.49], [-4.71, 4.67, 14.32], [-4.71, 2.27, 14.81], [-6.6, 1.52, 15.89], [-6.6, 5.28, 15.98], [-6.6, 2.26, 18.04], [-6.6, 4.54, 18.13], [-4.71, 5.29, 19.21], [-4.71, 1.65, 19.7], [-6.6, 4.39, 21.53], [-6.6, 0.75, 22.01], [-4.71, 1.51, 23.1], [-4.71, 3.78, 23.18], [-4.71, 0.76, 25.25], [-4.71, 4.53, 25.34], [-6.6, 3.77, 26.42], [-6.6, 1.37, 26.9], [-4.71, 4.67, 28.74], [-4.71, 2.27, 29.22], [-6.6, 1.53, 30.33], [-6.6, 5.29, 30.38], [-6.55, 2.32, 32.45], [-6.63, 4.59, 32.55], [-4.69, 5.26, 33.47], [-4.66, 1.59, 34.02], [-6.59, -1.55, 7.24], [-6.59, 6.82, 7.61], [-4.7, 7.54, 8.68], [-4.71, -2.29, 8.81], [-4.72, 6.81, 10.85], [-4.71, -1.51, 10.95], [-6.6, -2.27, 12.01], [-6.6, 7.41, 12.49], [-4.71, -1.37, 14.32], [-4.71, 8.31, 14.81], [-6.6, 7.56, 15.89], [-6.6, -0.76, 15.98], [-6.6, 8.31, 18.04], [-6.6, -1.51, 18.13], [-4.71, -0.75, 19.21], [-4.71, 7.69, 19.7], [-6.6, -1.65, 21.53], [-6.6, 6.79, 22.01], [-4.71, 7.55, 23.1], [-4.71, -2.26, 23.18], [-4.71, 6.8, 25.25], [-4.71, -1.52, 25.34], [-6.6, -2.27, 26.42], [-6.6, 7.41, 26.9], [-4.71, -1.37, 28.74], [-4.71, 8.31, 29.22], [-6.6, 7.56, 30.32], [-6.6, -0.75, 30.38], [-6.67, 8.39, 32.41], [-6.64, -1.42, 32.55], [-4.75, -0.76, 33.58], [-4.78, 7.58, 33.97], [-2.82, 4.49, 7.24], [-2.82, 0.78, 7.61], [-0.93, 1.5, 8.68], [-0.94, 3.76, 8.81], [-0.95, 0.77, 10.85], [-0.94, 4.53, 10.95], [-2.83, 3.77, 12.01], [-2.83, 1.37, 12.49], [-0.94, 4.67, 14.32], [-0.94, 2.27, 14.81], [-2.83, 1.52, 15.89], [-2.83, 5.28, 15.98], [-2.83, 2.26, 18.04], [-2.83, 4.54, 18.13], [-0.94, 5.29, 19.21], [-0.94, 1.65, 19.7], [-2.83, 4.39, 21.53], [-2.83, 0.75, 22.01], [-0.94, 1.51, 23.1], [-0.94, 3.78, 23.18], [-0.94, 0.76, 25.25], [-0.94, 4.53, 25.34], [-2.83, 3.77, 26.42], [-2.83, 1.37, 26.9], [-0.94, 4.67, 28.74], [-0.94, 2.27, 29.22], [-2.83, 1.5, 30.3], [-2.82, 5.31, 30.37], [-2.79, 2.3, 32.4], [-2.79, 4.56, 32.51], [-0.92, 5.24, 33.55], [-0.94, 1.6, 34.03], [-2.82, 10.54, 7.24], [-2.82, 6.82, 7.61], [-0.93, 7.54, 8.68], [-0.94, 9.8, 8.81], [-0.95, 6.81, 10.85], [-0.94, 10.57, 10.95], [-2.83, 9.82, 12.01], [-2.83, 7.41, 12.49], [-0.94, 10.71, 14.32], [-0.94, 8.31, 14.81], [-2.83, 7.56, 15.89], [-2.83, -0.76, 15.98], [-2.83, 8.31, 18.04], [-2.83, -1.51, 18.13], [-0.94, 11.33, 19.21], [-0.94, 7.69, 19.7], [-2.83, 10.43, 21.53], [-2.83, 6.79, 22.01], [-0.94, 7.55, 23.1], [-0.94, 9.82, 23.18], [-0.94, 6.8, 25.25], [-0.94, 10.57, 25.34], [-2.83, 9.82, 26.42], [-2.83, 7.41, 26.9], [-0.94, 10.71, 28.74], [-0.94, 8.31, 29.22], [-2.83, 7.58, 30.35], [-2.83, -0.77, 30.39], [-2.84, 8.37, 32.48], [-2.85, -1.44, 32.58], [-0.97, 11.33, 33.61], [-0.94, 7.56, 34.06], [-10.36, -1.55, 7.24], [-10.36, -5.26, 7.61], [-8.47, 7.54, 8.68], [-8.48, -2.29, 8.81], [-8.48, 6.81, 10.85], [-8.48, -1.51, 10.95], [-10.36, -2.27, 12.01], [-10.36, -4.67, 12.49], [-8.48, -1.37, 14.32], [-8.48, -3.77, 14.81], [-10.36, -4.53, 15.89], [-10.36, -0.76, 15.98], [-10.36, -3.78, 18.04], [-10.36, -1.51, 18.13], [-8.48, -0.75, 19.21], [-8.48, -4.39, 19.7], [-10.36, -1.65, 21.53], [-10.36, -5.29, 22.01], [-8.48, 7.55, 23.1], [-8.48, -2.26, 23.18], [-8.48, 6.8, 25.25], [-8.48, -1.52, 25.34], [-10.36, -2.27, 26.42], [-10.36, -4.67, 26.9], [-8.48, -1.37, 28.74], [-8.48, -3.77, 29.22], [-10.37, -4.55, 30.29], [-10.36, -0.74, 30.38], [-10.42, -3.71, 32.38], [-10.33, -1.45, 32.54], [-8.49, -0.73, 33.62], [-8.56, -4.4, 34.0], [-10.36, 4.49, 7.24], [-10.36, 0.78, 7.61], [-8.47, 1.5, 8.68], [-8.48, 3.76, 8.81], [-8.48, 0.77, 10.85], [-8.48, 4.53, 10.95], [-10.36, 3.77, 12.01], [-10.36, 1.37, 12.49], [-8.48, 4.67, 14.32], [-8.48, 2.27, 14.81], [-10.36, 1.52, 15.89], [-10.36, 5.28, 15.98], [-10.36, 2.26, 18.04], [-10.36, 4.54, 18.13], [-8.48, 5.29, 19.21], [-8.48, 1.65, 19.7], [-10.36, 4.39, 21.53], [-10.36, 0.75, 22.01], [-8.48, 1.51, 23.1], [-8.48, 3.78, 23.18], [-8.48, 0.76, 25.25], [-8.48, 4.53, 25.34], [-10.36, 3.77, 26.42], [-10.36, 1.37, 26.9], [-8.48, 4.67, 28.74], [-8.48, 2.27, 29.22], [-10.36, 1.54, 30.36], [-10.37, 5.27, 30.39], [-10.36, 2.33, 32.49], [-10.39, 4.6, 32.59], [-8.49, 5.33, 33.57], [-8.44, 1.62, 34.08], [-10.1, 2.96, 46.68], [-0.27, 7.63, 45.02], [-10.1, 2.96, 43.38], [-0.72, 9.41, 40.38], [-0.1, 7.56, 38.73], [-0.72, 9.42, 37.06], [-1.41, 11.33, 46.68], [-2.88, 9.96, 45.02], [-1.4, 11.33, 43.38], [-3.32, -0.32, 40.35], [-2.73, 9.92, 38.72], [-3.31, -0.35, 36.99], [-9.23, 6.22, 46.68], [-10.7, 4.84, 45.02], [-9.23, 6.21, 43.38], [-11.14, -5.46, 40.31], [-10.54, 4.7, 38.71], [-11.1, -5.49, 37.03], [-4.01, 1.57, 46.68], [-5.49, 0.2, 45.02], [-4.01, 1.56, 43.38], [-5.95, 1.93, 40.32], [-5.29, 0.04, 38.67], [-5.99, 1.94, 37.03], [-0.54, 2.5, 46.68], [-2.01, 1.13, 45.02], [-0.53, 2.49, 43.38], [-2.47, 2.88, 40.32], [-1.81, 1.03, 38.65], [-2.49, 2.9, 36.98], [-8.36, -2.61, 46.68], [-9.83, -3.99, 45.02], [-8.36, -2.62, 43.38], [-10.3, -2.22, 40.33], [-9.66, -4.05, 38.67], [-10.28, -2.22, 36.97], [-6.62, 3.89, 46.68], [-8.09, 2.52, 45.02], [-6.62, 3.89, 43.38], [-8.57, 4.27, 40.39], [-7.97, 2.44, 38.71], [-8.55, 4.27, 37.03], [-3.14, 4.82, 46.68], [-4.62, 3.45, 45.02], [-3.14, 4.82, 43.38], [-5.07, 5.17, 40.37], [-4.49, 3.31, 38.68], [-5.07, 5.22, 37.06], [-10.97, -0.29, 46.68], [-1.14, 4.38, 45.02], [-10.97, -0.29, 43.38], [-1.56, 6.11, 40.33], [-1.0, 4.19, 38.66], [-1.59, 6.16, 37.08], [-7.49, 0.64, 46.68], [-8.96, -0.73, 45.02], [-7.49, 0.63, 43.38], [-9.41, 0.99, 40.33], [-8.78, -0.93, 38.67], [-9.44, 1.01, 37.07], [-5.75, 7.15, 46.68], [-7.22, 5.77, 45.02], [-5.75, 7.14, 43.38], [-7.66, 7.53, 40.32], [-7.07, 5.57, 38.73], [-7.6, 7.5, 37.09], [-2.28, 8.08, 46.68], [-3.75, 6.7, 45.02], [-2.27, 8.07, 43.38], [-4.18, 8.47, 40.34], [-3.59, 6.55, 38.74], [-4.15, 8.47, 37.12], [-4.88, -1.69, 46.68], [-6.36, -3.06, 45.02], [-4.88, -1.69, 43.38], [-6.81, -1.27, 40.36], [-6.21, -3.1, 38.71], [-6.79, -1.3, 36.98]], "largest_force_eV_per_A": 0.056}, "run_times": ["structure search with the learned potential PET-MAD and D3 (270 atoms): 261 s on 16 vCPUs (Intel Xeon).", "r²SCAN+rVV10 potentials and edges of a bulk crystal in our DFT code (16 atoms): 7 s on 16 vCPUs (AMD EPYC).", "HSE06 band edges of a bulk crystal in our DFT code (16 atoms): 11 s on 16 vCPUs (AMD EPYC).", "r²SCAN+rVV10 relaxation of a slab in our DFT code, 5 runs (78 to 270 atoms): 81 to 3,853 s each on 16 vCPUs (AMD EPYC).", "r²SCAN+rVV10 single point of a slab in our DFT code, 2 runs (270 atoms): 484 to 507 s each on 60 vCPUs (AMD EPYC).", "r²SCAN+rVV10 single point of a slab in our DFT code, 3 runs (78 to 192 atoms): 112 to 346 s each on 16 vCPUs (AMD EPYC)."]}